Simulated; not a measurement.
{"formula": "Ba8Y3Pt4O18", "space_group": "Pm-3m", "property": "magnetic ground state among collinear orders", "method": {"name": "r²SCAN", "program": "dft", "known_error": "On oxides and halides that come out as metals without a U in our tests, it told rightly whether a magnet has a net moment or is an antiferromagnet in 25 of 44, and gave moments to 32 of 38 that have no magnetic order. Its competing phases and elements may have used any of our builds. Put on one zero, their energies agreed within 0.13 meV per atom in nine of ten, but about one magnetic run in fifty ended in another state."}, "notes": ["The moments are spins alone, and a site's is that within a sphere whose radius is about 0.4 of its atom's shortest bond.", "A label such as Pt2 counts that element's sites, in the structure's order.", "The values with spin–orbit coupling rest on a further run, with no atom moved and the spins started along c. All the others leave it out.", "Without a U, r²SCAN can turn an insulating oxide or halide with moments into a metal.", "r²SCAN can give a metal moments that are too large, or that the real one lacks, and can choose the wrong order."], "caution": "Some of these results are doubtful; see the notes after them.", "structure": {"cell": {"a": 8.391}, "sites": [["Ba", "8g", 0.2629, 0.2629, 0.2629], ["Y", "3c", 0, 0.5, 0.5], ["Pt", "1b", 0.5, 0.5, 0.5], ["Pt", "3d", 0.5, 0, 0], ["O", "6f", 0.262, 0.5, 0.5], ["O", "12h", 0.2378, 0.5, 0]], "relaxed_in": "r²SCAN", "starting_structure": "a guess, made by putting other elements into another crystal's structure, and relaxing or resizing it with learned potentials"}, "values": {"magnetic_order": "ferromagnetic", "kind_of_order_is_decided_in_this_method": false, "net_moment_μB_per_formula_unit": 1.0, "magnetisation_T": 0.02, "site_moments_μB": {"Pt2": 0.14, "O2": 0.03}, "spin_polarisation_at_fermi_level_percent": -96, "whole_band_gap_of_the_insulating_spin_eV": 0.78, "with_spin_orbit": {"net_spin_moment_μB_per_formula_unit": 0.4}, "without_it_on_the_same_k_points": {"net_spin_moment_μB_per_formula_unit": 1.0}, "list_of_orders": [{"order": "parallel spins", "energy_meV_per_magnetic_atom": 0}, {"order": "no moments", "energy_meV_per_magnetic_atom": 17.7}]}, "ground_state": {"method": "r²SCAN", "program": "dft", "energy_above_hull_meV_per_atom": 1}, "notes_on_the_results": {"notes": ["A rougher run with slight opposed spins ended close enough in energy to parallel spins that those may not be the lowest, so the kind of order isn't decided.", "By their coarse meshes of k-points, the list's energies can be several meV off.", "The polarisation is averaged over about 0.1 eV, and is negative since it favours the minority spin.", "This is the lowest state found from four collinear starts. The list's distances and energies, per magnetic atom, are from rougher runs with fewer k-points, on the structure relaxed from parallel spins. With the full k-points, and relaxed only where that promised a gain, the best other state lies 18.3 meV per magnetic atom higher. One rougher run, whose opposed spins are slight within the atomic spheres, ended 4.0 meV per magnetic atom above parallel spins, and isn't counted among the other states. So parallel spins may lead by less or not at all. The atoms that count as magnetic here are 3/4 of the Pt.", "The ground state's Fermi level lies less than 0.1 eV below a gap of about 0.6 eV, with 1 hole between them for every 33 atoms. It is a half-metal, with its gap in the majority spin.", "Spin–orbit coupling takes the ground state's density of states at the Fermi level from 0.41 to 0.56 per eV per atom."]}}